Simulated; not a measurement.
{"series": "Single impacts of Ar on graphite(0001), along the normal, aimed at point 1 of an evenly scattered sequence", "what_changes": "the impact's energy", "about": "These values are gathered from the members' own records, and the series may have further members that aren't given here. A pair of members is compared in the methods that have both. The methods disagree on it if two put it in opposite orders, each by more than any stated margin, and it's otherwise too close to tell if one is within that margin. Signs are counted likewise. A percentage is null where the mean size is within the margin. Agreement between methods doesn't show that they're right.", "quantities": [{"quantity": "the share of its energy that the projectile takes away, in %"}, {"quantity": "the projectile's greatest depth beneath the host's highest atom, in Å", "methods_and_checks": ["Each value is from one trajectory of a neutral atom into a slab at rest, by Born–Oppenheimer dynamics in VASP in the functional that is named. In r²SCAN this method passed our check against measured scattering and trapping of noble gases on graphite, which doesn't test damage or sputtering."], "agreement": {"margin": 0.1, "PBEsol against r²SCAN": {"on_each_pair's_order": {"agree": 1, "disagree": 0}, "mean_difference": 0.32, "mean_absolute_difference_as_percent_of_the_mean_size": 20.3}}}, {"quantity": "the greatest kinetic energy of any of the slab's atoms, in eV", "methods_and_checks": ["Each value is from one trajectory of a neutral atom into a slab at rest, by Born–Oppenheimer dynamics in VASP in the functional that is named. In r²SCAN this method passed our check against measured scattering and trapping of noble gases on graphite, which doesn't test damage or sputtering."], "agreement": {"margin": 0.2, "PBEsol against r²SCAN": {"on_each_pair's_order": {"agree": 1, "disagree": 0}, "mean_difference": 0.395, "mean_absolute_difference_as_percent_of_the_mean_size": 4.0}}}, {"quantity": "the potential energy at the step with the greatest force on the projectile, in eV", "methods_and_checks": ["Single points in VASP on structures from one r²SCAN trajectory for each member, counted from the slab at rest and the projectile far away. All the methods share those structures, and what an impact leaves is partly chance, so their agreement doesn't make a jump between members a trend. No such energy has been checked against a measurement."], "agreement": {"margin": 0.2, "all methods": {"on_each_pair's_order": {"agree": 21, "disagree": 0}}, "r²SCAN+rVV10 against r²SCAN": {"on_each_pair's_order": {"agree": 21, "disagree": 0}, "mean_difference": -0.203, "mean_absolute_difference_as_percent_of_the_mean_size": 0.9}, "PBEsol against r²SCAN": {"on_each_pair's_order": {"agree": 21, "disagree": 0}, "mean_difference": -1.28, "mean_absolute_difference_as_percent_of_the_mean_size": 5.7}, "RPBE against r²SCAN": {"on_each_pair's_order": {"agree": 21, "disagree": 0}, "mean_difference": 0.286, "mean_absolute_difference_as_percent_of_the_mean_size": 1.3}}}]}